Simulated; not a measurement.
{"formula": "Y4BCl6", "space_group": "Pbam", "property": "orbital make-up of the electronic states", "method": {"name": "r²SCAN+rVV10, with Löwdin's projections of the states", "program": "our DFT code", "known_error": "In our tests on 61 crystals, our DFT code and VASP agreed within 0.05 eV on a centre and 1 point on a share nine times in ten, but another choice of orbitals often changes a share by 10 to 60% of itself, and typically moves a centre by 0.1 eV, or by 0.3 for an early metal's d and 0.7 for a metal's p."}, "notes": ["Our DFT code projects the states on free atoms' orbitals, made orthogonal by Löwdin's method, and our own script averages over energy, so counts and shares are approximate.", "A shell's centre is the mean energy of the middle 80% of its filled states, over all its element's atoms, and its marks are the means around their 10% and 90% points. Its count includes its share of the bonds, so a formally empty shell has one too.", "Energies are from the Fermi level, and states are counted down to −17 eV. A shell may have gaps between its marks, so its centre is a mean and needn't be a level. Weight in a distant band can pull a mark far out, and the centre too.", "Densities of states are of both spins, and are converged to about 5%, except beside narrow peaks and in dips. Those at the Fermi level are averaged over about 0.1 eV, so beside a steep edge they take in its tail.", "The rest of the states lies in shells that aren't named, such as most elements' outer s, or in no orbital, as between the atoms. Most metals' empty p shells aren't projected on, so their neighbours' counts and shares take in part of that weight.", "The d shell of Y is wide enough to take in part of the neighbours' states, so its weight in the filled states and at the Fermi level can be too high."], "values": {"filled_shells": {"Y 4d": {"electrons_per_atom": 1.7, "centre_eV": -3.53, "lower_mark_eV": -6.6, "upper_mark_eV": -0.4}, "B 2p": {"electrons_per_atom": 2.7, "centre_eV": -1.47, "lower_mark_eV": -2.0, "upper_mark_eV": -1.1}, "Cl 3p": {"electrons_per_atom": 5.4, "centre_eV": -5.85, "lower_mark_eV": -6.7, "upper_mark_eV": -5.0}}, "states_at_the_fermi_level_per_eV_per_atom": 0.33, "mean_states_per_eV_per_atom_in_ranges_from_the_fermi_level": {"−1.5 to 0 eV": 0.28, "−0.3 to 0 eV": 0.3, "0 to 0.3 eV": 0.33, "0 to 1.5 eV": 0.29}, "shares_at_the_fermi_level_percent": {"Y 4d": 89, "Cl 3p": 6, "B 2p": 2, "the rest": 3}, "states_at_the_fermi_level_per_eV_per_atom_of_its_element": {"Y 4d": 0.81, "B 2p": 0.064, "Cl 3p": 0.036}}, "structure": {"cell": {"a": 12.346, "b": 12.995, "c": 3.844}, "sites": [["Y", "4g", 0.1213, 0.1557, 0], ["Y", "4h", 0.1131, 0.9204, 0.5], ["B", "2a", 0, 0, 0], ["Cl", "4g", 0.2464, 0.8299, 0], ["Cl", "4h", 0.0083, 0.2594, 0.5], ["Cl", "4h", 0.2412, 0.5833, 0.5]], "relaxed_in": "r²SCAN+rVV10", "starting_structure": "a guess, made by putting other elements into another crystal's structure, and relaxing or resizing it with learned potentials"}, "ground_state": {"method": "r²SCAN+rVV10", "program": "our DFT code", "energy_above_hull_meV_per_atom": 0, "magnetic_order": "none"}, "notes_on_the_results": {"notes": ["Within 1.5 eV of the Fermi level the density of states, per eV and atom and averaged over about 0.1 eV, is highest (0.94) at −1.45 eV. It stays above half of that from −1.73 to −1.23 eV, which reaches beyond those 1.5 eV. Unaveraged, it is under 0.002, as in a gap or a very light band, from about −0.58 to −0.33 eV."]}, "run_times": {"this_property": ["Our DFT code, r²SCAN+rVV10 single point with density of states (22 atoms, 81 k-points, 510-point k-mesh for the density of states): 1.7 min on 16 vCPUs (Intel Xeon)."]}}